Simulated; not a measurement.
{"formula": "Cu10Ge3", "space_group": "P6_3", "property": "plasma frequency and Fermi velocity", "method": {"name": "r²SCAN", "program": "The DFT code and BoltzTraP2 26.3.1", "known_error": "In our tests on 28 metals, its plasma frequencies missed the measured ones by 13% in the median and were mostly too high, most of all in the magnets Fe and FeSn, at 1.7 and 2.6 times the measured."}, "notes": ["BoltzTraP2 interpolated the bands from 1482 irreducible k-points. The sums over the Fermi surface are at 300 K, without spin–orbit coupling. The plasma frequency is Drude's, unscreened. All electrons are taken to have one mean free path λ, which isn't calculated. Correlations that make electrons heavier are left out."], "caution": "The crystal's structure or ground state is in some doubt; see the notes after the results.", "structure": {"cell": {"a": 7.073, "c": 7.514}, "sites": [["Cu", "2a", 0, 0, 0], ["Cu", "2b", "1/3", "2/3", 0.0868], ["Cu", "2b", "1/3", "2/3", 0.4114], ["Cu", "2b", "1/3", "2/3", 0.7536], ["Cu", "6c", 0.0258, 0.7085, 0.2475], ["Cu", "6c", 0.0291, 0.6722, 0.5849], ["Ge", "6c", 0.0219, 0.6757, 0.9163]], "relaxed_in": "r²SCAN", "starting_structure": "a guess, made by putting other elements into another crystal's structure, and relaxing or resizing it with learned potentials"}, "values": {"plasma_frequency_eV": 5.26, "rms_fermi_velocity_1e5_m_per_s": 8.08, "resistivity_times_mean_free_path_1e-16_ohm_m2": 15.0, "lowest_plasma_frequency_eV": 5.04, "highest_plasma_frequency_eV": 5.37, "resistivity_times_mean_free_path_along_best_axis_1e-16_ohm_m2": 14.8, "resistivity_times_mean_free_path_along_worst_axis_1e-16_ohm_m2": 15.4}, "ground_state": {"method": "r²SCAN", "program": "dft", "energy_above_hull_meV_per_atom": 36, "magnetic_order": "none"}, "notes_on_the_results": {"notes": ["The plasma frequency is 5.37 eV in the ab plane and 5.04 along c, with a root mean square of 5.26. On their own k-mesh, these sums have 0.20 states per eV and atom at the Fermi level.", "The resistivity times λ is 14.8 × 10⁻¹⁶ Ω m² in the ab plane and 15.4 along c, with a harmonic mean of 15.0.", "The remaining notes are on the crystal's structure and ground state.", "Learned potentials relaxed some other structures of this formula and put them higher, and DFT didn't calculate them, so one may still be lower."]}, "run_times": {"this_property": ["r²SCAN single point with band energies, 13 runs (26 atoms, 6×6×6 k-mesh): from 31 s (bands at 36 k-points) to 3.1 min (bands at 370 k-points) on 16 vCPUs (AMD EPYC), summing to 28 min.", "BoltzTraP2, band interpolation and Boltzmann transport, 5 runs (26 atoms): from 6 s (5 bands, 36 irreducible k-points) to 19 s (6 bands, 1,482 irreducible k-points) on 4 vCPUs (AMD EPYC), summing to 45 s.", "Together these used 7.6 vCPU-hours."]}}